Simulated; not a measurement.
{"material": "Pm-3m Ca₃PN(110) on P4/nmm Bi₂OS₂(001)", "family": "junctions of semiconductors and insulators", "design": {"substrate": "Bi2OS2", "film": "Ca3PN", "fit": 1}, "method": "One abrupt interface between two stoichiometric slabs in vacuum, at 0 K, with the film strained to the substrate. Indices are on the axes of each space group's standard setting. Each crystal was relaxed beforehand in r²SCAN+rVV10 in VASP. The learned potential PET-MAD ranked its faces and endings, and with D3 chose the arrangement, and but for magnetic metals and some other magnets set the film's thinning and inner displacements and each slab's far face, which DFT holds as they are. r²SCAN+rVV10 in our DFT code (PAW, 480 eV, dipole correction) relaxed up to 6 Å on each side of the interface, and the same atoms of each slab alone, for up to three pairs of endings. The values are those of the pair with the highest work of separation less the cost of its two cuts, which is the potential's less what the bare slabs gain in DFT. Band edges are those of the unstrained bulk crystals in HSE06, plus any spin–orbit shift, lined up by the atoms' potentials in each slab's middle, and followed to the interface along any field there. The spin–orbit shifts of Bi₂OS₂ are HSE06's own, on that build. They're how far the whole zone's edges move, against the mean potential, when the coupling is turned on.", "check_against_measurements": {"summary": "The valence offsets were compared with published measurements on 103 pairs, whatever face was measured, and the conduction offsets on 40, many of them derived from measured gaps. They were 0.91 and 0.93 eV off (root mean square). Half of the valence offsets were within 0.38 eV, but 19 missed by over 1 eV, and the worst by 3.9 eV. Sorted afterwards, those with a face that is said to be made neutral by a partly filled plane, or with a warning of a field, did no better than predicting no change, and those with a gap of over 6 eV were about 1.2 eV off. The work and the dipole are unchecked. About a fifth of the library was added after this comparison: most of its magnets, ordered alloys and semimetals, every crystal of over 24 atoms, and those with Pr, Nd or a noble gas.", "properties": {"valence offset": {"bar": "missed, with a mean error in a change of 0.92 eV, against a bar of 0.35 and 1.76 for predicting no change", "least_change_taken_as_resolved": "0.95 eV"}, "conduction offset": {"bar": "missed, with a mean error in a change of 0.70 eV, against a bar of 0.35 and 1.42 for predicting no change", "least_change_taken_as_resolved": "0.95 eV"}}}, "warnings": ["Nothing tests how far the two crystals would react in time, or whether this interface could be grown. Other faces, endings or oxygen contents can give very different values."], "caution": "Some of these results are doubtful; see the notes after them.", "substrate": {"formula": "Bi2OS2", "space_group": "P4/nmm", "lattice_lengths_A": [3.951, 3.951, 13.92], "face": "(001)", "cells_in_the_ending": 1, "outer_planes_before_relaxing": "S, Bi at 0.4 Å, S at 2.9 Å", "on_the_relaxed_bare_face": "each element's outermost atom lies at a depth of 0.0 Å for S, 0.3 Å for Bi and 5.4 Å for O", "hse06_gap_eV": 0.66, "r2scan_rvv10_gap_without_spin_orbit_coupling_eV": 1.16, "spin_orbit_coupling_included": true, "bare_ionisation_energy_eV": 5.44, "bare_electron_affinity_eV": 4.77}, "film": {"formula": "Ca3PN", "space_group": "Pm-3m", "lattice_lengths_A": [4.697, 4.697, 4.697], "face": "(110)", "cells_in_the_ending": 1, "outer_planes_before_relaxing": "Ca, CaPN at 1.7 Å (the cut goes through a plane of Ca₂, and leaves it partly filled, with Ca)", "on_the_relaxed_bare_face": "each element's outermost atom lies at a depth of 0.0 Å for Ca, 1.1 Å for N and 1.3 Å for P", "note": "The lattice lengths are the unstrained crystal's, and the bare levels the strained film's.", "hse06_gap_eV": 1.62, "r2scan_rvv10_gap_without_spin_orbit_coupling_eV": 1.11, "spin_orbit_coupling_included": false, "bare_ionisation_energy_eV": 2.2, "bare_electron_affinity_eV": 0.58}, "fit": "3 cells of Ca₃PN(110) on 6 of Bi₂OS₂(001), with [1-11] along [100], in 93.7 Å² and 225 atoms; the film is strained by +3.0% and −2.9% in the plane and +0.2% along its normal", "values": {"valence_offset_eV": null, "conduction_offset_eV": null, "work_of_separation_J_per_m2": 0.77, "shortest_distance_across_A": 2.8, "interface_dipole_eV": null, "alignment": null}, "standard_errors": {"valence_offset_eV": null, "conduction_offset_eV": null, "interface_dipole_eV": null}, "definitions": {"valence_offset_eV": "The film's valence edge less the substrate's.", "conduction_offset_eV": "The film's conduction edge less the substrate's.", "work_of_separation_J_per_m2": "The energy to part the interface into two relaxed slabs, with the film still strained.", "shortest_distance_across_A": "The shortest distance between an atom of the substrate and one of the film.", "interface_dipole_eV": "How far joining raises the film's levels against the substrate's, from where a common vacuum level puts them.", "standard_errors": "Rough allowances for tied endings, a field in a slab, charge in r²SCAN's bands or a semimetal's gap on the k-mesh. They aren't statistical, and leave out the method's own error."}, "search": ["the learned potential PET-MAD, with D3's dispersion, relaxed 32 placings, and has a work of separation of 0.91 J/m² for this one", "Bi₂OS₂ ends, before relaxing and in one cell of its face, in S, Bi at 0.4 Å, S at 2.9 Å", "Ca₃PN ends, before relaxing and in one cell of its face, in Ca, CaPN at 1.7 Å (the cut goes through a plane of Ca₂, and leaves it partly filled, with Ca)"], "other_endings": [], "bonding": "shortest distance across 2.80 Å (Ca–S, the film's atom first); contacts within 1.17 times their covalent radii and 0.7 Å of both atoms' shortest: Ca–S 7.5 per nm² at 2.80–3.19 Å, Ca–Bi 2.1 per nm² at 3.30–3.67 Å", "structure": {"cell_A": [[7.902, 0.0, 0.0], [0.0, 11.852, 0.0], [0.0, 0.0, 64.0]], "symbols": "S Bi S Bi O O Bi S Bi S S Bi S Bi O O Bi S Bi S S Bi S Bi O O Bi S Bi S S Bi S Bi O O Bi S Bi S S Bi S Bi O O Bi S Bi S S Bi S Bi O O Bi S Bi S S Bi S Bi O O Bi S Bi S S Bi S Bi O O Bi S Bi S S Bi S Bi O O Bi S Bi S S Bi S Bi O O Bi S Bi S S Bi S Bi O O Bi S Bi S S Bi S Bi O O Bi S Bi S Ca Ca P N Ca Ca Ca P N Ca Ca Ca P N Ca Ca Ca P N Ca Ca Ca P N Ca Ca Ca P N Ca Ca Ca P N Ca Ca Ca P N Ca Ca Ca P N Ca Ca Ca P N Ca Ca Ca P N Ca Ca Ca P N Ca Ca Ca P N Ca Ca Ca P N Ca Ca Ca P N Ca Ca Ca P N Ca Ca Ca P N Ca Ca Ca P N Ca Ca Ca P N Ca Ca Ca P N Ca Ca Ca P N Ca", "substrate_atoms": 120, "positions_from_the_learned_potential_A": [[0.0, 1.98, 7.31], [1.97, 0.0, 7.65], [1.98, 0.0, 10.14], [0.0, 1.98, 11.47], [0.0, 0.0, 12.73], [1.98, 1.98, 12.73], [1.98, 0.0, 13.98], [0.0, 1.98, 15.33], [0.0, 1.98, 17.84], [1.98, 0.0, 18.2], [0.0, 1.98, 21.18], [1.98, 0.0, 21.54], [1.98, 0.0, 24.04], [0.0, 1.98, 25.39], [0.0, 0.0, 26.65], [1.98, 1.98, 26.65], [1.98, 0.0, 27.9], [0.04, 1.94, 29.38], [0.02, 1.94, 31.86], [1.95, 11.77, 32.35], [0.0, 5.93, 7.31], [1.97, 3.95, 7.65], [1.98, 3.95, 10.14], [0.0, 5.93, 11.47], [0.0, 3.95, 12.73], [1.98, 5.93, 12.73], [1.98, 3.95, 13.98], [0.0, 5.93, 15.33], [0.0, 5.93, 17.84], [1.98, 3.95, 18.2], [0.0, 5.93, 21.18], [1.98, 3.95, 21.54], [1.98, 3.95, 24.04], [0.0, 5.93, 25.39], [0.0, 3.95, 26.65], [1.98, 5.93, 26.65], [1.98, 3.95, 27.9], [7.89, 5.92, 29.24], [0.08, 5.93, 31.7], [2.02, 3.94, 32.22], [0.0, 9.88, 7.31], [1.97, 7.9, 7.65], [1.98, 7.9, 10.14], [0.0, 9.88, 11.47], [0.0, 7.9, 12.73], [1.98, 9.88, 12.73], [1.98, 7.9, 13.98], [0.0, 9.88, 15.33], [0.0, 9.88, 17.84], [1.98, 7.9, 18.2], [0.0, 9.88, 21.18], [1.98, 7.9, 21.54], [1.98, 7.9, 24.04], [0.0, 9.88, 25.39], [0.0, 7.9, 26.65], [1.98, 9.88, 26.65], [1.98, 7.9, 27.9], [7.88, 9.9, 29.3], [7.79, 9.93, 31.78], [1.94, 7.9, 31.87], [3.95, 1.98, 7.31], [5.92, 0.0, 7.65], [5.93, 0.0, 10.14], [3.95, 1.98, 11.47], [3.95, 0.0, 12.73], [5.93, 1.98, 12.73], [5.93, 0.0, 13.98], [3.95, 1.98, 15.33], [3.95, 1.98, 17.84], [5.93, 0.0, 18.2], [3.95, 1.98, 21.18], [5.93, 0.0, 21.54], [5.93, 0.0, 24.04], [3.95, 1.98, 25.39], [3.95, 0.0, 26.65], [5.93, 1.98, 26.65], [5.93, 0.0, 27.9], [3.92, 1.96, 29.2], [3.92, 2.05, 31.63], [5.85, 0.01, 32.18], [3.95, 5.93, 7.31], [5.92, 3.95, 7.65], [5.93, 3.95, 10.14], [3.95, 5.93, 11.47], [3.95, 3.95, 12.73], [5.93, 5.93, 12.73], [5.93, 3.95, 13.98], [3.95, 5.93, 15.33], [3.95, 5.93, 17.84], [5.93, 3.95, 18.2], [3.95, 5.93, 21.18], [5.93, 3.95, 21.54], [5.93, 3.95, 24.04], [3.95, 5.93, 25.39], [3.95, 3.95, 26.65], [5.93, 5.93, 26.65], [5.93, 3.95, 27.9], [3.96, 5.92, 29.31], [3.98, 5.96, 31.81], [5.9, 3.92, 31.86], [3.95, 9.88, 7.31], [5.92, 7.9, 7.65], [5.93, 7.9, 10.14], [3.95, 9.88, 11.47], [3.95, 7.9, 12.73], [5.93, 9.88, 12.73], [5.93, 7.9, 13.98], [3.95, 9.88, 15.33], [3.95, 9.88, 17.84], [5.93, 7.9, 18.2], [3.95, 9.88, 21.18], [5.93, 7.9, 21.54], [5.93, 7.9, 24.04], [3.95, 9.88, 25.39], [3.95, 7.9, 26.65], [5.93, 9.88, 26.65], [5.93, 7.9, 27.9], [3.96, 9.9, 29.31], [3.96, 9.84, 31.79], [5.97, 7.85, 32.27], [6.53, 4.45, 56.69], [3.34, 3.8, 55.63], [0.8, 5.77, 55.34], [4.94, 5.57, 55.62], [3.34, 6.81, 54.17], [5.91, 4.82, 53.65], [0.92, 5.63, 52.26], [3.46, 3.67, 52.19], [2.19, 7.64, 52.27], [6.15, 4.66, 50.61], [3.52, 6.64, 50.61], [3.52, 3.68, 48.95], [0.88, 5.65, 48.95], [4.83, 5.65, 48.95], [3.52, 6.64, 47.28], [6.15, 4.66, 47.28], [0.88, 5.65, 45.62], [3.52, 3.68, 45.62], [2.2, 7.63, 45.62], [6.15, 4.66, 43.95], [3.52, 6.64, 43.95], [3.52, 3.68, 42.29], [0.88, 5.65, 42.29], [4.83, 5.65, 42.29], [3.52, 6.64, 40.62], [6.15, 4.66, 40.62], [0.86, 5.66, 38.93], [3.47, 3.66, 39.19], [2.18, 7.65, 38.95], [5.79, 4.69, 37.51], [3.38, 6.8, 37.06], [3.02, 3.98, 35.09], [0.73, 5.79, 35.91], [4.8, 5.55, 35.55], [6.47, 4.35, 34.57], [1.27, 8.4, 56.69], [5.98, 7.75, 55.63], [3.43, 9.72, 55.34], [7.57, 9.52, 55.62], [5.97, 10.76, 54.17], [0.64, 8.78, 53.65], [3.56, 9.58, 52.26], [6.09, 7.62, 52.19], [4.82, 11.59, 52.27], [0.88, 8.61, 50.61], [6.15, 10.59, 50.61], [6.15, 7.63, 48.95], [3.52, 9.6, 48.95], [7.47, 9.6, 48.95], [6.15, 10.59, 47.28], [0.88, 8.61, 47.28], [3.52, 9.6, 45.62], [6.15, 7.63, 45.62], [4.83, 11.58, 45.62], [0.88, 8.61, 43.95], [6.15, 10.59, 43.95], [6.15, 7.63, 42.29], [3.52, 9.6, 42.29], [7.47, 9.6, 42.29], [6.15, 10.59, 40.62], [0.88, 8.61, 40.62], [3.54, 9.62, 38.89], [6.11, 7.59, 39.16], [4.84, 11.6, 38.96], [0.57, 8.75, 37.55], [6.06, 10.79, 37.03], [5.94, 7.82, 35.24], [3.56, 9.69, 35.87], [7.61, 9.56, 35.57], [1.4, 8.35, 34.59], [3.9, 0.49, 56.69], [0.71, 11.7, 55.63], [6.06, 1.82, 55.34], [2.31, 1.62, 55.62], [0.7, 2.86, 54.17], [3.27, 0.87, 53.65], [6.19, 1.68, 52.26], [0.83, 11.57, 52.19], [7.45, 3.69, 52.27], [3.52, 0.71, 50.61], [0.88, 2.69, 50.61], [0.88, 11.58, 48.95], [6.15, 1.7, 48.95], [2.2, 1.7, 48.95], [0.88, 2.69, 47.28], [3.52, 0.71, 47.28], [6.15, 1.7, 45.62], [0.88, 11.58, 45.62], [7.47, 3.68, 45.62], [3.52, 0.71, 43.95], [0.88, 2.69, 43.95], [0.88, 11.58, 42.29], [6.15, 1.7, 42.29], [2.2, 1.7, 42.29], [0.88, 2.69, 40.62], [3.52, 0.71, 40.62], [6.26, 1.64, 38.99], [0.86, 11.56, 39.16], [7.44, 3.69, 38.97], [3.37, 1.02, 37.53], [0.75, 2.85, 37.08], [0.74, 11.79, 35.28], [6.16, 1.78, 35.98], [2.33, 1.71, 35.61], [3.99, 0.46, 34.55]], "relaxed_positions_A": [[0.0, 1.98, 7.31], [1.97, 0.0, 7.65], [1.98, 0.0, 10.14], [0.0, 1.98, 11.47], [0.0, 0.0, 12.73], [1.98, 1.98, 12.73], [1.98, 0.0, 13.98], [0.0, 1.98, 15.33], [0.0, 1.98, 17.84], [1.98, 0.0, 18.2], [0.0, 1.98, 21.18], [1.98, 0.0, 21.54], [1.98, 0.0, 24.04], [0.0, 1.98, 25.39], [0.0, 0.0, 26.65], [1.98, 1.98, 26.65], [1.98, 0.0, 27.9], [0.05, 1.95, 29.35], [0.02, 1.93, 31.85], [1.95, 11.77, 32.34], [0.0, 5.93, 7.31], [1.97, 3.95, 7.65], [1.98, 3.95, 10.14], [0.0, 5.93, 11.47], [0.0, 3.95, 12.73], [1.98, 5.93, 12.73], [1.98, 3.95, 13.98], [0.0, 5.93, 15.33], [0.0, 5.93, 17.84], [1.98, 3.95, 18.2], [0.0, 5.93, 21.18], [1.98, 3.95, 21.54], [1.98, 3.95, 24.04], [0.0, 5.93, 25.39], [0.0, 3.95, 26.65], [1.98, 5.93, 26.65], [1.98, 3.95, 27.9], [7.9, 5.92, 29.22], [0.08, 5.93, 31.7], [2.01, 3.95, 32.2], [0.0, 9.88, 7.31], [1.97, 7.9, 7.65], [1.98, 7.9, 10.14], [0.0, 9.88, 11.47], [0.0, 7.9, 12.73], [1.98, 9.88, 12.73], [1.98, 7.9, 13.98], [0.0, 9.88, 15.33], [0.0, 9.88, 17.84], [1.98, 7.9, 18.2], [0.0, 9.88, 21.18], [1.98, 7.9, 21.54], [1.98, 7.9, 24.04], [0.0, 9.88, 25.39], [0.0, 7.9, 26.65], [1.98, 9.88, 26.65], [1.98, 7.9, 27.9], [7.87, 9.9, 29.28], [7.77, 9.92, 31.8], [1.94, 7.92, 31.83], [3.95, 1.98, 7.31], [5.92, 0.0, 7.65], [5.93, 0.0, 10.14], [3.95, 1.98, 11.47], [3.95, 0.0, 12.73], [5.93, 1.98, 12.73], [5.93, 0.0, 13.98], [3.95, 1.98, 15.33], [3.95, 1.98, 17.84], [5.93, 0.0, 18.2], [3.95, 1.98, 21.18], [5.93, 0.0, 21.54], [5.93, 0.0, 24.04], [3.95, 1.98, 25.39], [3.95, 0.0, 26.65], [5.93, 1.98, 26.65], [5.93, 0.0, 27.9], [3.92, 1.97, 29.18], [3.92, 2.05, 31.62], [5.85, 0.04, 32.1], [3.95, 5.93, 7.31], [5.92, 3.95, 7.65], [5.93, 3.95, 10.14], [3.95, 5.93, 11.47], [3.95, 3.95, 12.73], [5.93, 5.93, 12.73], [5.93, 3.95, 13.98], [3.95, 5.93, 15.33], [3.95, 5.93, 17.84], [5.93, 3.95, 18.2], [3.95, 5.93, 21.18], [5.93, 3.95, 21.54], [5.93, 3.95, 24.04], [3.95, 5.93, 25.39], [3.95, 3.95, 26.65], [5.93, 5.93, 26.65], [5.93, 3.95, 27.9], [3.95, 5.93, 29.3], [3.97, 5.95, 31.83], [5.9, 3.93, 31.81], [3.95, 9.88, 7.31], [5.92, 7.9, 7.65], [5.93, 7.9, 10.14], [3.95, 9.88, 11.47], [3.95, 7.9, 12.73], [5.93, 9.88, 12.73], [5.93, 7.9, 13.98], [3.95, 9.88, 15.33], [3.95, 9.88, 17.84], [5.93, 7.9, 18.2], [3.95, 9.88, 21.18], [5.93, 7.9, 21.54], [5.93, 7.9, 24.04], [3.95, 9.88, 25.39], [3.95, 7.9, 26.65], [5.93, 9.88, 26.65], [5.93, 7.9, 27.9], [3.96, 9.9, 29.29], [3.94, 9.83, 31.81], [5.95, 7.85, 32.24], [6.54, 4.46, 56.67], [3.35, 3.82, 55.62], [0.8, 5.78, 55.32], [4.95, 5.58, 55.6], [3.34, 6.82, 54.15], [5.91, 4.84, 53.63], [0.93, 5.64, 52.24], [3.47, 3.68, 52.17], [2.19, 7.65, 52.25], [6.16, 4.68, 50.59], [3.52, 6.65, 50.59], [3.52, 3.69, 48.93], [0.89, 5.66, 48.93], [4.84, 5.66, 48.93], [3.52, 6.65, 47.26], [6.16, 4.68, 47.26], [0.89, 5.66, 45.6], [3.52, 3.69, 45.6], [2.2, 7.64, 45.6], [6.16, 4.68, 43.93], [3.52, 6.65, 43.93], [3.52, 3.69, 42.27], [0.89, 5.66, 42.27], [4.84, 5.66, 42.27], [3.52, 6.65, 40.6], [6.16, 4.68, 40.6], [0.87, 5.66, 38.9], [3.47, 3.68, 39.14], [2.18, 7.66, 38.91], [5.81, 4.69, 37.47], [3.39, 6.81, 37.04], [3.04, 3.97, 35.07], [0.74, 5.78, 35.85], [4.82, 5.55, 35.49], [6.49, 4.34, 34.52], [1.27, 8.41, 56.67], [5.98, 7.77, 55.62], [3.44, 9.74, 55.32], [7.58, 9.53, 55.6], [5.98, 10.77, 54.15], [0.65, 8.79, 53.63], [3.56, 9.59, 52.24], [6.1, 7.63, 52.17], [4.83, 11.6, 52.25], [0.89, 8.63, 50.59], [6.16, 10.6, 50.59], [6.16, 7.64, 48.93], [3.52, 9.61, 48.93], [7.47, 9.61, 48.93], [6.16, 10.6, 47.26], [0.89, 8.63, 47.26], [3.52, 9.61, 45.6], [6.16, 7.64, 45.6], [4.84, 11.59, 45.6], [0.89, 8.63, 43.93], [6.16, 10.6, 43.93], [6.16, 7.64, 42.27], [3.52, 9.61, 42.27], [7.47, 9.61, 42.27], [6.16, 10.6, 40.6], [0.89, 8.63, 40.6], [3.52, 9.64, 38.85], [6.11, 7.6, 39.09], [4.84, 11.61, 38.93], [0.57, 8.73, 37.51], [6.05, 10.79, 36.99], [5.95, 7.79, 35.21], [3.56, 9.69, 35.8], [7.62, 9.55, 35.52], [1.41, 8.32, 34.55], [3.91, 0.51, 56.67], [0.71, 11.72, 55.62], [6.07, 1.83, 55.32], [2.31, 1.63, 55.6], [0.71, 2.87, 54.15], [3.28, 0.89, 53.63], [6.2, 1.69, 52.24], [0.83, 11.58, 52.17], [7.46, 3.7, 52.25], [3.52, 0.73, 50.59], [0.89, 2.7, 50.59], [0.89, 11.59, 48.93], [6.16, 1.71, 48.93], [2.2, 1.71, 48.93], [0.89, 2.7, 47.26], [3.52, 0.73, 47.26], [6.16, 1.71, 45.6], [0.89, 11.59, 45.6], [7.47, 3.69, 45.6], [3.52, 0.73, 43.93], [0.89, 2.7, 43.93], [0.89, 11.59, 42.27], [6.16, 1.71, 42.27], [2.2, 1.71, 42.27], [0.89, 2.7, 40.6], [3.52, 0.73, 40.6], [6.26, 1.65, 38.96], [0.88, 11.57, 39.08], [7.45, 3.7, 38.94], [3.4, 1.06, 37.51], [0.76, 2.86, 37.05], [0.81, 11.74, 35.32], [6.17, 1.77, 35.92], [2.36, 1.71, 35.58], [4.01, 0.46, 34.51]], "largest_force_eV_per_A": 0.018}, "notes_on_the_results": {"warnings": ["Alone, the slab of Ca₃PN has states deep in its gap, as a face that isn't fully reconstructed does. Its bare levels, the dipole and the work may therefore be far from a real surface's, and so may the line-up where the crystals hardly bond.", "The comparison with measurements had no search of the whole zone, and took every spin–orbit shift from r²SCAN, so it doesn't test how the edges of Bi₂OS₂ are found here."], "why_null": "Values of valence_offset_eV, conduction_offset_eV, interface_dipole_eV and alignment that aren't known to be sound are left out."}, "run_times": ["structure search with the learned potential PET-MAD and D3 (225 atoms): 573 s on 16 vCPUs (AMD EPYC).", "r²SCAN+rVV10 potentials and edges of a bulk crystal in our DFT code, 2 runs (5 to 10 atoms): 4 to 5 s each on 16 vCPUs (AMD EPYC).", "HSE06 band edges of a bulk crystal in our DFT code, 2 runs (5 to 10 atoms): 7 to 9 s each on 16 vCPUs (AMD EPYC).", "r²SCAN+rVV10 relaxation of a slab in our DFT code, 3 runs (105 to 225 atoms): 88 to 2,334 s each on 16 vCPUs (Intel Xeon).", "r²SCAN+rVV10 single point of a slab in our DFT code (225 atoms): 745 s on 60 vCPUs (Intel Xeon).", "r²SCAN+rVV10 single point of a slab in our DFT code, 2 runs (105 to 120 atoms): 161 to 183 s each on 16 vCPUs (Intel Xeon).", "HSE06 band edges of Bi₂OS₂, at listed points and over the zone, in our DFT code (10 atoms): 23 s on 16 vCPUs (Intel Xeon).", "HSE06 band edges of Bi₂OS₂ over the zone, without and with spin–orbit coupling, each started from r²SCAN, in our DFT code (10 atoms): 63 s on 16 vCPUs (Intel Xeon).", "HSE06 band edges of Ca₃PN, at listed points and over the zone, in our DFT code (5 atoms): 7 s on 16 vCPUs (AMD EPYC)."]}